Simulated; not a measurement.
{"material": "amorphous Si₄₈Y₄₁La₁₁ oxynitride with 17% N", "family": "silicate, aluminate and oxynitride glasses", "design": {"Al": 0, "Mg": 0, "Sr": 0, "La": 11, "Y": 41, "Sc": 0, "Ta": 0, "Ti": 0, "nitrogen": 17}, "nominal_atomic_percent": {"Si": 18.43, "Y": 15.75, "La": 4.22, "O": 51.12, "N": 10.47}, "method": "One small cell of this glass, which a learned potential quenched from the melt. r²SCAN in the DFT code relaxed the atoms without spin, in a cell whose volume the potential had set, and HSE06 was run on the result. A gap lies between a cell's highest filled and lowest empty levels at Γ, so tail and defect states count. The formation energy is from the elements' crystals and O₂ and N₂ molecules, with no correction. The quench is many orders of magnitude faster than any real melt's, and the glass has no hydrogen or pores, so a deposited film may be denser or lighter. This composition may crystallise, unmix or lose nitrogen when it is really melted.", "check_against_measurements": "None of these values has been checked against measurements.", "atoms_in_the_cell": {"La": 4, "N": 9, "O": 42, "Si": 15, "Y": 13}, "shows_crystalline_order": false, "formation_energy_ev_per_atom": -3.065, "r2scan_gap_ev": 3.703, "hse06_gap_ev": 4.707, "relaxation": {"converged": true, "steps": 9, "energy_change_ev": -0.176, "largest_force_left_ev_per_angstrom": 0.044}, "structure_from_the_learned_potential": {"cubic_cell_side_angstrom": 10.422, "positions_angstrom": {"La": [[1.898, 2.132, 0.945], [7.718, 7.845, 2.378], [8.977, 5.883, 9.127], [2.147, 3.912, 7.284]], "N": [[1.335, 6.182, 2.646], [5.561, 7.479, 8.57], [8.707, 1.211, 4.491], [7.288, 2.553, 6.733], [9.239, 1.744, 10.048], [2.74, 7.482, 7.766], [2.368, 7.099, 4.922], [1.364, 2.496, 8.97], [7.857, 2.304, 1.973]], "O": [[6.188, 5.456, 4.554], [4.1, 5.567, 6.505], [9.954, 0.642, 7.853], [3.814, 2.403, 5.642], [4.786, 3.264, 8.188], [5.267, 7.488, 3.013], [3.859, 0.371, 0.771], [4.07, 3.032, 1.091], [4.652, 8.045, 5.764], [2.213, 1.923, 3.474], [3.801, 5.194, 3.456], [10.003, 8.694, 1.354], [3.672, 5.847, 9.823], [4.429, 0.562, 3.62], [6.8, 0.133, 6.075], [7.752, 4.194, 10.321], [1.179, 2.144, 6.223], [2.694, 10.403, 5.326], [1.463, 4.625, 4.832], [6.329, 2.506, 4.324], [6.418, 2.053, 10.21], [6.985, 9.956, 9.264], [7.753, 7.728, 10.356], [7.549, 10.133, 2.395], [1.562, 10.169, 9.959], [3.464, 8.387, 10.183], [3.788, 0.126, 8.515], [9.14, 5.797, 2.845], [8.044, 8.11, 7.817], [1.866, 9.193, 2.411], [10.17, 0.623, 2.429], [0.521, 8.786, 6.751], [10.111, 8.866, 4.006], [0.339, 7.834, 9.21], [9.577, 3.525, 7.826], [0.335, 6.174, 7.169], [0.191, 3.635, 2.269], [8.22, 7.643, 5.098], [6.128, 5.188, 2.023], [9.053, 4.15, 5.227], [0.071, 5.684, 0.461], [7.555, 5.162, 7.157]], "Si": [[2.316, 5.703, 3.931], [3.28, 1.318, 4.551], [3.966, 7.241, 9.042], [10.151, 2.141, 8.673], [7.241, 1.544, 5.341], [7.941, 2.597, 0.277], [8.522, 0.961, 2.795], [1.003, 7.573, 7.734], [8.392, 3.819, 6.7], [0.284, 9.471, 2.642], [6.92, 8.346, 9.052], [0.081, 5.235, 2.027], [3.204, 10.022, 9.955], [3.442, 7.049, 6.231], [5.267, 5.871, 3.226]], "Y": [[8.933, 9.595, 5.955], [3.624, 8.893, 3.897], [5.368, 3.809, 6.097], [6.552, 7.052, 6.352], [0.34, 2.669, 4.369], [5.426, 1.49, 1.885], [1.771, 0.367, 7.311], [9.467, 9.822, 9.777], [7.685, 4.106, 3.307], [1.495, 7.524, 0.757], [10.266, 6.682, 4.911], [5.845, 1.177, 8.221], [5.214, 4.233, 10.173]]}}, "structure_relaxed_by_dft": {"cubic_cell_side_angstrom": 10.422, "positions_angstrom": {"La": [[1.846, 2.132, 0.918], [7.763, 7.841, 2.448], [8.992, 5.884, 9.153], [2.178, 3.903, 7.368]], "N": [[1.46, 6.092, 2.618], [5.566, 7.487, 8.605], [8.715, 1.269, 4.466], [7.212, 2.605, 6.665], [9.164, 1.712, 10.0], [2.763, 7.553, 7.752], [2.384, 7.087, 4.937], [1.315, 2.497, 9.01], [7.818, 2.249, 1.935]], "O": [[6.291, 5.46, 4.538], [4.202, 5.649, 6.543], [9.956, 0.622, 7.839], [3.825, 2.301, 5.677], [4.714, 3.292, 8.159], [5.247, 7.402, 2.964], [3.839, 0.428, 0.772], [3.997, 3.111, 1.065], [4.678, 8.085, 5.742], [2.23, 1.943, 3.489], [3.877, 5.104, 3.625], [10.034, 8.665, 1.323], [3.584, 5.891, 9.808], [4.427, 0.534, 3.616], [6.818, 0.16, 6.022], [7.776, 4.198, 10.332], [1.191, 2.131, 6.274], [2.643, 10.362, 5.291], [1.477, 4.619, 4.873], [6.299, 2.493, 4.24], [6.34, 2.133, 10.196], [6.976, 9.991, 9.27], [7.786, 7.779, 10.344], [7.623, 10.077, 2.429], [1.583, 10.199, 9.925], [3.477, 8.419, 10.198], [3.797, 0.145, 8.518], [9.206, 5.879, 2.886], [8.021, 8.17, 7.809], [1.88, 9.147, 2.404], [10.19, 0.606, 2.387], [0.482, 8.728, 6.72], [10.089, 8.858, 3.958], [0.37, 7.809, 9.207], [9.516, 3.496, 7.839], [0.38, 6.145, 7.201], [0.02, 3.649, 2.351], [8.219, 7.646, 5.099], [6.101, 5.052, 2.036], [9.051, 4.178, 5.255], [0.082, 5.667, 0.498], [7.585, 5.198, 7.225]], "Si": [[2.368, 5.669, 3.977], [3.271, 1.267, 4.544], [3.956, 7.277, 9.047], [10.115, 2.121, 8.658], [7.223, 1.575, 5.29], [7.893, 2.584, 0.252], [8.548, 0.956, 2.778], [1.025, 7.563, 7.728], [8.349, 3.84, 6.711], [0.303, 9.451, 2.603], [6.911, 8.38, 9.056], [0.112, 5.24, 2.067], [3.212, 10.052, 9.959], [3.48, 7.087, 6.233], [5.306, 5.8, 3.241]], "Y": [[8.91, 9.601, 5.933], [3.644, 8.869, 3.873], [5.303, 3.813, 5.976], [6.542, 7.026, 6.372], [0.369, 2.67, 4.425], [5.362, 1.611, 1.906], [1.781, 0.335, 7.328], [9.394, 9.801, 9.768], [7.794, 4.08, 3.263], [1.539, 7.481, 0.732], [10.31, 6.68, 4.961], [5.808, 1.226, 8.198], [5.178, 4.261, 10.127]]}}, "run_times": ["a learned potential's quench at 7 K/ps in LAMMPS, 4 melts to a run, 4 runs (401 atoms): 3,026 to 5,738 s each on 4 vCPUs (AMD EPYC, Intel Xeon).", "a learned potential's quench of 6 small cells in LAMMPS (81 atoms): 367 s on 4 vCPUs (AMD EPYC).", "r²SCAN relaxation, 6 runs (81 to 83 atoms): 29 to 76 s each on 16 vCPUs (AMD EPYC).", "r²SCAN single point, 6 runs (81 to 83 atoms): 6 to 9 s each on 16 vCPUs (AMD EPYC).", "HSE06 single point, 6 runs (81 to 83 atoms): 13 to 23 s each on 16 vCPUs (AMD EPYC, Intel Xeon)."]}